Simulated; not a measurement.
{"series": "Wet etching by H₃O⁺ (hydrolysis), with no further water molecules: Ga(OH)₂(H₂O) bound to an element of group V", "what_changes": "the group that leaves", "about": "These values are gathered from the members' own records, and the series may have further members that aren't given here. A pair of members is compared in the methods that have both. The methods disagree on it if two put it in opposite orders, each by more than any stated margin, and it's otherwise too close to tell if one is within that margin. Signs are counted likewise. A percentage is null where the mean size is within the margin. Agreement between methods doesn't show that they're right.", "quantities": [{"quantity": "the free-energy barrier at 25 °C, in kJ/mol, as the largest rise from the separate reactants, their complex or an intermediate", "methods_and_checks": ["Each cluster is a free molecule, whose name gives the bond that breaks after a dash, or as atoms 1 and 2 of its SMILES, and one step's rate isn't a film's etch rate. The functionals' values are def2-TZVPD single points by PySCF 2.15.1, in SMD water unless another continuum is named, on B3LYP-D4's structures, which a learned potential proposed, and with B3LYP-D4's vibrations. Any CCSD(T) is Psi4 1.11's DLPNO, with MP2's correction to the basis limit and ωB97M-V's solvation. The separate reactants are the cluster alone, and the etchant with its waters, each at 1 mol/L but for water, which is pure. Every method's barrier is along the path whose top is the lowest found by ωB97M-V, though it may start from a minimum beside that path, and every method's highest free energy is on that same path, which needn't be the lowest by the other methods. These calculations missed their check against measurements. ωB97M-V's barriers are 13 kJ/mol (17%) off on average for molecules in water, and order 49 of 53 clearly different pairs rightly, but its differences are about as far off as the measured ones are large. Against films' etch rates it's 27 kJ/mol (30%) off for Si, Ge and their compounds, and 44 (54%) too low for metals' oxides. It orders only 24 of 35 clear pairs of films rightly, and wrongly makes nitride faster than silica in dilute HF, and Ge slower than Si in H₂O₂.", "A metal starts with at most four neighbours here, fewer than it has in many solids, and so may react far more easily than its film. Its levels include its uptake of water, which is taken to be fast, so they aren't like for like with a nonmetal's. It can take up only the case's own few waters, which it shares with any second metal, so it may still have too few.", "The continuum alone hydrates a small ion too weakly, so with few waters the separate reactants lie too high, by tens of kJ/mol where there are none, and the levels above them are too low. The barrier can still be much higher, with so little water to carry a proton or hydrate the group that leaves.", "Water's own path also runs in such a bath, so a barrier above water's doesn't mean that this etchant slows the step."], "members": [{"member": "Ga(OH)₂(H₂O)–PH₂", "note": "Hydrolysis.", "ωB97M-V": 84.6, "PBE0-D3(BJ)": 70.9, "r²SCAN-D4": 65.2, "LC-ωPBE-D3(BJ)": 68.6, "CCSD(T)": 86.3, "ωB97M-V in C-PCM": 79.6}, {"member": "Ga(OH)₂(H₂O)–AsH₂", "note": "Hydrolysis.", "ωB97M-V": 79.1, "PBE0-D3(BJ)": 69.5, "r²SCAN-D4": 66.3, "LC-ωPBE-D3(BJ)": 62.6, "CCSD(T)": 84.7, "ωB97M-V in C-PCM": 91.3}], "agreement": {"margin": 4.0, "all methods": {"on_each_member's_sign": {"agree": 2, "disagree": 0}, "on_each_pair's_order": {"agree": 0, "disagree": 1}}, "PBE0-D3(BJ) against ωB97M-V": {"on_each_member's_sign": {"agree": 2, "disagree": 0}, "on_each_pair's_order": {"agree": 0, "disagree": 0, "too_close_to_tell": 1}, "mean_difference": -11.6, "mean_absolute_difference_as_percent_of_the_mean_size": 14.2, "mean_absolute_difference_in_changes_between_members_as_percent_of_their_mean_size": 74.5}, "r²SCAN-D4 against ωB97M-V": {"on_each_member's_sign": {"agree": 2, "disagree": 0}, "on_each_pair's_order": {"agree": 0, "disagree": 0, "too_close_to_tell": 1}, "mean_difference": -16.1, "mean_absolute_difference_as_percent_of_the_mean_size": 19.7, "mean_absolute_difference_in_changes_between_members_as_percent_of_their_mean_size": 120.0}, "LC-ωPBE-D3(BJ) against ωB97M-V": {"on_each_member's_sign": {"agree": 2, "disagree": 0}, "on_each_pair's_order": {"agree": 1, "disagree": 0}, "mean_difference": -16.2, "mean_absolute_difference_as_percent_of_the_mean_size": 19.9, "mean_absolute_difference_in_changes_between_members_as_percent_of_their_mean_size": 9.1}, "CCSD(T) against ωB97M-V": {"on_each_member's_sign": {"agree": 2, "disagree": 0}, "on_each_pair's_order": {"agree": 0, "disagree": 0, "too_close_to_tell": 1}, "mean_difference": 3.65, "mean_absolute_difference_as_percent_of_the_mean_size": 4.5, "mean_absolute_difference_in_changes_between_members_as_percent_of_their_mean_size": 70.9}, "ωB97M-V in C-PCM against ωB97M-V": {"on_each_member's_sign": {"agree": 2, "disagree": 0}, "on_each_pair's_order": {"agree": 0, "disagree": 1}, "mean_difference": 3.6, "mean_absolute_difference_as_percent_of_the_mean_size": 10.5, "mean_absolute_difference_in_changes_between_members_as_percent_of_their_mean_size": 312.7}}}, {"quantity": "the path's highest free energy above the separate reactants at 25 °C, in kJ/mol", "methods_and_checks": ["Each cluster is a free molecule, whose name gives the bond that breaks after a dash, or as atoms 1 and 2 of its SMILES, and one step's rate isn't a film's etch rate. The functionals' values are def2-TZVPD single points by PySCF 2.15.1, in SMD water unless another continuum is named, on B3LYP-D4's structures, which a learned potential proposed, and with B3LYP-D4's vibrations. Any CCSD(T) is Psi4 1.11's DLPNO, with MP2's correction to the basis limit and ωB97M-V's solvation. The separate reactants are the cluster alone, and the etchant with its waters, each at 1 mol/L but for water, which is pure. Every method's barrier is along the path whose top is the lowest found by ωB97M-V, though it may start from a minimum beside that path, and every method's highest free energy is on that same path, which needn't be the lowest by the other methods. These calculations missed their check against measurements. ωB97M-V's barriers are 13 kJ/mol (17%) off on average for molecules in water, and order 49 of 53 clearly different pairs rightly, but its differences are about as far off as the measured ones are large. Against films' etch rates it's 27 kJ/mol (30%) off for Si, Ge and their compounds, and 44 (54%) too low for metals' oxides. It orders only 24 of 35 clear pairs of films rightly, and wrongly makes nitride faster than silica in dilute HF, and Ge slower than Si in H₂O₂.", "A metal starts with at most four neighbours here, fewer than it has in many solids, and so may react far more easily than its film. Its levels include its uptake of water, which is taken to be fast, so they aren't like for like with a nonmetal's. It can take up only the case's own few waters, which it shares with any second metal, so it may still have too few.", "The continuum alone hydrates a small ion too weakly, so with few waters the separate reactants lie too high, by tens of kJ/mol where there are none, and the levels above them are too low. The barrier can still be much higher, with so little water to carry a proton or hydrate the group that leaves.", "Water's own path also runs in such a bath, so a barrier above water's doesn't mean that this etchant slows the step."], "members": [{"member": "Ga(OH)₂(H₂O)–PH₂", "ωB97M-V": 21.8, "PBE0-D3(BJ)": 2.6, "r²SCAN-D4": 1.6, "LC-ωPBE-D3(BJ)": 7.0, "CCSD(T)": 25.9, "ωB97M-V in C-PCM": 0.0}, {"member": "Ga(OH)₂(H₂O)–AsH₂", "ωB97M-V": 15.6, "PBE0-D3(BJ)": 0.5, "r²SCAN-D4": 2.1, "LC-ωPBE-D3(BJ)": 0.9, "CCSD(T)": 23.2, "ωB97M-V in C-PCM": 13.0}], "agreement": {"margin": 4.0, "all methods": {"on_each_member's_sign": {"agree": 0, "disagree": 0, "too_close_to_tell": 2}, "on_each_pair's_order": {"agree": 0, "disagree": 1}}, "PBE0-D3(BJ) against ωB97M-V": {"on_each_member's_sign": {"agree": 0, "disagree": 0, "too_close_to_tell": 2}, "on_each_pair's_order": {"agree": 0, "disagree": 0, "too_close_to_tell": 1}, "mean_difference": -17.1, "mean_absolute_difference_as_percent_of_the_mean_size": 91.7, "mean_absolute_difference_in_changes_between_members_as_percent_of_their_mean_size": 66.1}, "r²SCAN-D4 against ωB97M-V": {"on_each_member's_sign": {"agree": 0, "disagree": 0, "too_close_to_tell": 2}, "on_each_pair's_order": {"agree": 0, "disagree": 0, "too_close_to_tell": 1}, "mean_difference": -16.9, "mean_absolute_difference_as_percent_of_the_mean_size": 90.1, "mean_absolute_difference_in_changes_between_members_as_percent_of_their_mean_size": 108.1}, "LC-ωPBE-D3(BJ) against ωB97M-V": {"on_each_member's_sign": {"agree": 1, "disagree": 0, "too_close_to_tell": 1}, "on_each_pair's_order": {"agree": 1, "disagree": 0}, "mean_difference": -14.8, "mean_absolute_difference_as_percent_of_the_mean_size": 78.9, "mean_absolute_difference_in_changes_between_members_as_percent_of_their_mean_size": 1.6}, "CCSD(T) against ωB97M-V": {"on_each_member's_sign": {"agree": 2, "disagree": 0}, "on_each_pair's_order": {"agree": 0, "disagree": 0, "too_close_to_tell": 1}, "mean_difference": 5.85, "mean_absolute_difference_as_percent_of_the_mean_size": 31.3, "mean_absolute_difference_in_changes_between_members_as_percent_of_their_mean_size": 56.5}, "ωB97M-V in C-PCM against ωB97M-V": {"on_each_member's_sign": {"agree": 1, "disagree": 0, "too_close_to_tell": 1}, "on_each_pair's_order": {"agree": 0, "disagree": 1}, "mean_difference": -12.2, "mean_absolute_difference_as_percent_of_the_mean_size": 65.2, "mean_absolute_difference_in_changes_between_members_as_percent_of_their_mean_size": 309.7}}}]}